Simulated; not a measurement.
{"material": "Fm-3m LaBi(100) on P-4m2 AlInP₂(112) [zincblende (110)]", "family": "metals on semiconductors and insulators", "design": {"substrate": "AlInP2", "film": "LaBi", "fit": 1}, "method": "One abrupt interface between two stoichiometric slabs in vacuum, at 0 K, with the film strained to the substrate. Indices are on the axes of each space group's standard setting. Each crystal was relaxed beforehand in r²SCAN+rVV10 in VASP. The learned potential PET-MAD ranked its faces and endings, and with D3 chose the arrangement, and but for magnetic metals and some other magnets set the film's thinning and inner displacements and each slab's far face, which DFT holds as they are. r²SCAN+rVV10 in our DFT code (PAW, 480 eV, dipole correction) relaxed up to 6 Å on each side of the interface, and the same atoms of each slab alone, for up to three pairs of endings. The values are those of the pair with the highest work of separation less the cost of its two cuts, which is the potential's less what the bare slabs gain in DFT. Band edges are those of the unstrained bulk crystals in HSE06, plus any spin–orbit shift from r²SCAN in VASP, lined up by the atoms' potentials in each slab's middle, and followed to the interface along any field there.", "check_against_measurements": {"summary": "The barriers were compared with published measurements on 249 pairs, whatever face was measured and with a pair's two barriers related by its measured gap, and were 0.45 eV off for electrons and 0.53 for holes (root mean square), with the largest misses on wide gaps. Their differences between two substrates under one metal beat predicting none, though for electrons only narrowly without the gaps of over 5 eV, but those between two metals on one substrate didn't: they were 0.44 eV off against 0.38, though 70% of those measured at 0.2 eV or more had the right sign. The works were compared with those of 62 pairs, mostly from liquid drops on ceramics or glass and then raised by 28% (the median by which the solid metals' calculated surface energies exceed their liquids' measured surface tensions), and were 0.76 J/m² too high on average, most of all on nitrides, SiC and diamond, and their differences were worse than predicting none (1.04 against 0.54 J/m²). The dipole is unchecked. Where two metals' barriers were calculated to differ by 0.65 eV or more, the measured difference was typically a third of that, so a ranking of metals is the calculation's, and may not hold in real contacts. The 25 electron barriers that were calculated at 0.6 eV or less, with 1.5 eV or more for holes, were 0.5 eV too low on average. About a fifth of the library was added after this comparison: most of its magnets, ordered alloys and semimetals, every crystal of over 24 atoms, and those with Pr, Nd or a noble gas. Eleven electron barriers with those metals, seven of them Cr's, were then 0.77 eV off, or 0.43 without Cr on BN, which was 2.2 eV too low. Three more were stopped unfinished.", "properties": {"electron barrier": {"bar": "missed, with an error in a change of substrate of 0.63 eV, against a bar of 0.40 and 1.31 for predicting no change", "least_change_taken_as_resolved": "0.65 eV"}, "hole barrier": {"bar": "missed, with an error in a change of substrate of 0.80 eV, against a bar of 0.40 and 1.71 for predicting no change", "least_change_taken_as_resolved": "0.8 eV"}}, "failed": {"a barrier's change between two metals on one substrate": "an error of 0.44 eV, against a bar of 0.40 and 0.38 for predicting no change", "work of separation": "an error in a change of 1.04 J/m², against a bar of 0.45 and 0.54 for predicting no change"}}, "known_limit": "Against measurements of liquid metals on crystals with a gap, this method's works of separation did worse than predicting no change. They are those of ideal, clean faces, and can be many times the measured ones, above all on diamond, SiC and nitrides.", "warnings": ["AlInP₂ is a small ordered cell, which stands for a crystal whose mixed atoms are usually disordered. Its gap and band edges may differ from a random one's by a few tenths of an eV.", "Nothing tests how far the two crystals would react in time, or whether this interface could be grown. Other faces, endings or oxygen contents can give very different values."], "caution": "Some of these results are doubtful; see the notes after them.", "substrate": {"formula": "AlInP2", "space_group": "P-4m2", "lattice_lengths_A": [4.0, 4.0, 5.688], "face": "(112)", "cells_in_the_ending": 1, "outer_planes_before_relaxing": "AlInP₂, AlInP₂ at 2.1 Å", "on_the_relaxed_bare_face": "each element's outermost atom lies at a depth of 0.0 Å for P, 0.7 Å for In and 0.8 Å for Al", "hse06_gap_eV": 2.19, "r2scan_rvv10_gap_without_spin_orbit_coupling_eV": 1.84, "spin_orbit_coupling_included": true, "bare_ionisation_energy_eV": 5.84, "bare_electron_affinity_eV": 3.65}, "film": {"formula": "LaBi", "space_group": "Fm-3m", "lattice_lengths_A": [6.63, 6.63, 6.63], "face": "(100)", "cells_in_the_ending": 1, "outer_planes_before_relaxing": "LaBi, LaBi at 3.3 Å", "on_the_relaxed_bare_face": "each element's outermost atom lies at a depth of 0.0 Å for Bi and 0.2 Å for La", "note": "The lattice lengths are the unstrained crystal's, and the bare levels the strained film's.", "bare_work_function_eV": 3.79}, "fit": "6 cells of LaBi(100) on 3 of AlInP₂(112), with [011] along [20-1], in 136.1 Å² and 156 atoms; the film is strained by +4.7% and −1.4% in the plane and −0.2% along its normal", "values": {"electron_barrier_eV": 0.93, "hole_barrier_eV": 1.26, "work_of_separation_J_per_m2": 0.77, "shortest_distance_across_A": 2.65, "interface_dipole_eV": -0.79}, "standard_errors": {"electron_barrier_eV": 0.07, "hole_barrier_eV": 0.07, "interface_dipole_eV": 0.07}, "definitions": {"electron_barrier_eV": "The substrate's conduction edge less the Fermi level.", "hole_barrier_eV": "The Fermi level less the substrate's valence edge.", "work_of_separation_J_per_m2": "The energy to part the interface into two relaxed slabs, with the film still strained.", "shortest_distance_across_A": "The shortest distance between an atom of the substrate and one of the film.", "interface_dipole_eV": "How far joining raises the film's levels against the substrate's, from where a common vacuum level puts them.", "standard_errors": "Rough allowances for tied endings, a field in a slab, charge in r²SCAN's bands or a semimetal's gap on the k-mesh. They aren't statistical, and leave out the method's own error."}, "search": ["the learned potential PET-MAD, with D3's dispersion, relaxed 32 placings, and has a work of separation of 0.87 J/m² for this one", "AlInP₂ ends, before relaxing and in one cell of its face, in AlInP₂, AlInP₂ at 2.1 Å", "LaBi ends, before relaxing and in one cell of its face, in LaBi, LaBi at 3.3 Å", "AlInP₂'s indices are on its ordered cell's axes, and its (112) is the (110) face of its parent zincblende"], "other_endings": [], "bonding": "shortest distance across 2.65 Å (Bi–P, the film's atom first); contacts within 1.17 times their covalent radii and 0.7 Å of both atoms' shortest: Bi–P 0.7 per nm² at 2.65 Å, Bi–Al 2.2 per nm² at 2.86–3.08 Å, La–P 5.9 per nm² at 2.88–3.41 Å, Bi–In 0.7 per nm² at 2.98 Å, La–In 2.2 per nm² at 3.06–3.53 Å, La–Al 0.7 per nm² at 3.50 Å", "structure": {"cell_A": [[5.656, 8.022, 0.0], [-11.313, 8.022, 0.0], [0.0, 0.0, 43.2]], "symbols": "P In Al P P In Al P P In Al P P In Al P P In Al P P In Al P P In Al P P In Al P P In Al P P In Al P P In Al P P In Al P P In Al P P In Al P P In Al P P In Al P P In Al P P In Al P P In Al P P In Al P P In Al P P In Al P P In Al P P In Al P P In Al P P In Al P P In Al P La Bi La Bi La Bi La Bi La Bi La Bi La Bi La Bi La Bi La Bi La Bi La Bi La Bi La Bi La Bi La Bi La Bi La Bi La Bi La Bi La Bi La Bi La Bi La Bi", "substrate_atoms": 108, "positions_from_the_learned_potential_A": [[-7.13, 5.84, 7.21], [5.26, 7.99, 7.89], [-0.42, 11.93, 7.93], [-1.68, 10.06, 7.37], [-4.26, 11.87, 9.41], [-2.83, 13.96, 9.38], [-2.84, 9.97, 9.43], [-4.23, 8.04, 9.6], [-1.43, 9.88, 11.38], [-5.68, 11.98, 11.53], [-5.67, 15.98, 11.52], [-7.11, 6.05, 11.55], [-9.9, 7.88, 13.41], [-2.83, 9.97, 13.5], [-2.83, 13.98, 13.5], [-4.24, 12.07, 13.59], [-7.07, 5.88, 15.41], [-5.66, 16.0, 15.5], [-5.66, 11.99, 15.5], [-1.41, 10.07, 15.59], [-4.24, 11.91, 17.42], [-2.83, 14.0, 17.51], [-2.83, 9.99, 17.51], [-4.24, 8.08, 17.6], [-1.43, 9.93, 19.43], [-5.65, 11.99, 19.5], [0.01, 0.02, 19.5], [-7.02, 6.04, 19.56], [-9.86, 7.95, 21.4], [-2.86, 9.93, 21.51], [-8.47, 6.03, 21.41], [-4.2, 12.13, 21.6], [-7.28, 5.99, 23.39], [-5.45, 7.77, 23.52], [-5.71, 12.4, 23.4], [-1.67, 9.91, 23.73], [-7.13, 13.87, 7.21], [-0.39, 7.99, 7.89], [-6.08, 11.93, 7.93], [-7.33, 10.06, 7.37], [1.39, 3.85, 9.41], [2.83, 5.94, 9.38], [-8.5, 9.97, 9.43], [-9.89, 8.04, 9.6], [-7.09, 9.88, 11.38], [-0.03, 3.96, 11.53], [-0.02, 7.96, 11.52], [4.2, 6.05, 11.55], [1.41, 7.88, 13.41], [-8.48, 9.97, 13.5], [2.83, 5.96, 13.5], [1.41, 4.05, 13.59], [-7.07, 13.9, 15.41], [-0.0, 7.98, 15.5], [0.0, 3.97, 15.5], [-7.07, 10.07, 15.59], [1.41, 3.89, 17.42], [2.83, 5.98, 17.51], [-8.48, 9.99, 17.51], [-9.9, 8.08, 17.6], [-7.09, 9.9, 19.47], [0.01, 3.94, 19.52], [-0.07, 7.99, 19.44], [-7.01, 14.11, 19.55], [1.45, 7.95, 21.24], [-8.37, 10.01, 21.68], [2.76, 5.98, 21.32], [1.45, 4.05, 21.61], [3.85, 5.9, 23.31], [-5.74, 15.74, 23.38], [-0.04, 4.13, 23.47], [-6.61, 10.15, 23.7], [-1.48, 5.84, 7.21], [-6.05, 7.99, 7.89], [-0.42, 3.91, 7.93], [-1.68, 2.04, 7.37], [-4.26, 3.85, 9.41], [-2.83, 5.94, 9.38], [2.82, 9.97, 9.43], [1.42, 8.04, 9.6], [-1.43, 1.86, 11.38], [-0.03, 11.98, 11.53], [-5.67, 7.96, 11.52], [-1.46, 6.05, 11.55], [-4.24, 7.88, 13.41], [2.83, 9.97, 13.5], [-2.83, 5.96, 13.5], [-4.24, 4.05, 13.59], [-1.41, 5.88, 15.41], [-5.66, 7.98, 15.5], [0.0, 11.99, 15.5], [-1.41, 2.05, 15.59], [-4.24, 3.89, 17.42], [-2.83, 5.98, 17.51], [2.83, 9.99, 17.51], [1.41, 8.08, 17.6], [-1.45, 1.89, 19.45], [0.08, 11.97, 19.6], [-5.69, 7.98, 19.47], [-1.42, 6.03, 19.63], [-4.25, 7.84, 21.34], [-2.75, 1.98, 21.62], [-2.83, 5.97, 21.57], [-4.28, 4.03, 21.9], [-1.54, 5.95, 23.55], [0.11, 7.99, 23.3], [-0.48, 11.96, 23.55], [-1.23, 2.11, 23.68], [-4.89, 13.91, 35.84], [0.29, 1.21, 35.99], [3.12, 5.21, 32.72], [-4.89, 13.91, 32.65], [-4.9, 13.9, 29.35], [3.16, 5.23, 29.42], [3.2, 5.3, 26.15], [-4.8, 13.83, 25.85], [-1.12, 11.24, 35.84], [-7.25, 6.56, 35.99], [-4.42, 10.56, 32.72], [-1.12, 11.23, 32.65], [-1.13, 11.23, 29.44], [-4.4, 10.58, 29.24], [-4.22, 10.48, 25.89], [-0.56, 11.38, 26.35], [2.65, 8.56, 35.84], [-3.48, 3.88, 35.99], [-0.65, 7.89, 32.72], [2.65, 8.56, 32.65], [2.61, 8.57, 29.32], [-0.71, 7.89, 29.44], [-0.86, 7.86, 26.22], [2.33, 8.48, 26.06], [-7.72, 9.9, 35.84], [3.12, 5.22, 35.99], [0.3, 1.2, 32.72], [-7.72, 9.9, 32.65], [-7.66, 9.93, 29.4], [0.32, 1.19, 29.4], [0.13, 1.32, 26.2], [-7.79, 9.89, 26.07], [-3.95, 7.23, 35.84], [-4.42, 10.57, 35.99], [-7.25, 6.55, 32.72], [-3.95, 7.22, 32.65], [-3.99, 7.21, 29.39], [-7.29, 6.57, 29.46], [-7.25, 6.45, 26.21], [-4.09, 7.21, 26.09], [-0.18, 4.55, 35.84], [-0.65, 7.9, 35.99], [-3.47, 3.88, 32.72], [-0.18, 4.55, 32.65], [-0.19, 4.55, 29.42], [-3.45, 3.9, 29.23], [-3.05, 3.93, 25.55], [0.13, 4.57, 26.27]], "relaxed_positions_A": [[-7.13, 5.84, 7.21], [5.26, 7.99, 7.89], [-0.42, 11.93, 7.93], [-1.68, 10.06, 7.37], [-4.26, 11.87, 9.41], [-2.83, 13.96, 9.38], [-2.84, 9.97, 9.43], [-4.23, 8.04, 9.6], [-1.43, 9.88, 11.38], [-5.68, 11.98, 11.53], [-5.67, 15.98, 11.52], [-7.11, 6.05, 11.55], [-9.9, 7.88, 13.41], [-2.83, 9.97, 13.5], [-2.83, 13.98, 13.5], [-4.24, 12.07, 13.59], [-7.07, 5.88, 15.41], [-5.66, 16.0, 15.5], [-5.66, 11.99, 15.5], [-1.41, 10.07, 15.59], [-4.24, 11.91, 17.42], [-2.83, 14.0, 17.51], [-2.83, 9.99, 17.51], [-4.24, 8.08, 17.6], [-1.42, 9.91, 19.41], [-5.64, 12.0, 19.52], [-0.01, 0.02, 19.5], [-7.04, 6.04, 19.55], [-9.87, 7.96, 21.37], [-2.88, 9.91, 21.46], [-8.48, 6.05, 21.41], [-4.18, 12.12, 21.6], [-7.3, 6.0, 23.43], [-5.43, 7.77, 23.53], [-5.66, 12.37, 23.44], [-1.72, 9.95, 23.7], [-7.13, 13.87, 7.21], [-0.39, 7.99, 7.89], [-6.08, 11.93, 7.93], [-7.33, 10.06, 7.37], [1.39, 3.85, 9.41], [2.83, 5.94, 9.38], [-8.5, 9.97, 9.43], [-9.89, 8.04, 9.6], [-7.09, 9.88, 11.38], [-0.03, 3.96, 11.53], [-0.02, 7.96, 11.52], [4.2, 6.05, 11.55], [1.41, 7.88, 13.41], [-8.48, 9.97, 13.5], [2.83, 5.96, 13.5], [1.41, 4.05, 13.59], [-7.07, 13.9, 15.41], [0.0, 7.98, 15.5], [0.0, 3.97, 15.5], [-7.07, 10.07, 15.59], [1.41, 3.89, 17.42], [2.83, 5.98, 17.51], [-8.48, 9.99, 17.51], [-9.9, 8.08, 17.6], [-7.09, 9.93, 19.47], [0.04, 3.94, 19.55], [-0.05, 7.98, 19.46], [-7.04, 14.11, 19.57], [1.48, 7.94, 21.28], [-8.37, 10.0, 21.69], [2.82, 5.97, 21.44], [1.46, 4.06, 21.68], [4.01, 5.97, 23.4], [-5.51, 15.85, 23.55], [-0.12, 4.16, 23.47], [-6.6, 10.13, 23.72], [-1.48, 5.84, 7.21], [-6.05, 7.99, 7.89], [-0.42, 3.91, 7.93], [-1.68, 2.04, 7.37], [-4.26, 3.85, 9.41], [-2.83, 5.94, 9.38], [2.82, 9.97, 9.43], [1.42, 8.04, 9.6], [-1.43, 1.86, 11.38], [-0.03, 11.98, 11.53], [-5.67, 7.96, 11.52], [-1.46, 6.05, 11.55], [-4.24, 7.88, 13.41], [2.83, 9.97, 13.5], [-2.83, 5.96, 13.5], [-4.24, 4.05, 13.59], [-1.41, 5.88, 15.41], [-5.66, 7.98, 15.5], [0.0, 11.99, 15.5], [-1.41, 2.05, 15.59], [-4.24, 3.89, 17.42], [-2.83, 5.98, 17.51], [2.83, 9.99, 17.51], [1.41, 8.08, 17.6], [-1.46, 1.91, 19.47], [0.07, 11.97, 19.6], [-5.71, 7.99, 19.46], [-1.42, 6.02, 19.63], [-4.28, 7.83, 21.32], [-2.74, 1.99, 21.69], [-2.86, 5.95, 21.56], [-4.31, 4.02, 21.85], [-1.61, 5.97, 23.57], [-0.14, 8.02, 23.1], [-0.49, 11.98, 23.53], [-1.38, 2.22, 23.8], [-4.83, 13.93, 35.9], [0.36, 1.23, 36.05], [3.19, 5.23, 32.77], [-4.83, 13.92, 32.7], [-4.84, 13.9, 29.39], [3.2, 5.24, 29.47], [3.18, 5.33, 26.16], [-4.81, 13.68, 26.09], [-1.06, 11.25, 35.9], [-7.19, 6.58, 36.05], [-4.35, 10.58, 32.77], [-1.06, 11.25, 32.7], [-1.04, 11.27, 29.47], [-4.33, 10.56, 29.38], [-4.17, 10.51, 26.01], [-0.66, 11.41, 26.35], [2.71, 8.58, 35.9], [-3.42, 3.9, 36.05], [-0.58, 7.91, 32.77], [2.71, 8.58, 32.7], [2.69, 8.59, 29.41], [-0.64, 7.91, 29.49], [-0.77, 7.9, 26.25], [2.36, 8.51, 26.15], [-7.66, 9.92, 35.9], [3.18, 5.24, 36.05], [0.36, 1.22, 32.77], [-7.66, 9.91, 32.7], [-7.62, 9.93, 29.44], [0.37, 1.2, 29.49], [0.12, 1.26, 26.23], [-7.81, 9.93, 26.06], [-3.89, 7.24, 35.9], [-4.36, 10.59, 36.05], [-7.18, 6.57, 32.77], [-3.89, 7.24, 32.7], [-3.91, 7.23, 29.44], [-7.22, 6.59, 29.52], [-7.29, 6.51, 26.26], [-4.07, 7.22, 26.13], [-0.12, 4.57, 35.9], [-0.59, 7.91, 36.05], [-3.41, 3.9, 32.77], [-0.12, 4.57, 32.7], [-0.13, 4.55, 29.47], [-3.37, 3.91, 29.35], [-3.1, 3.92, 25.77], [0.1, 4.6, 26.29]], "largest_force_eV_per_A": 0.045}, "notes_on_the_results": {"warnings": ["LaBi has few states at its Fermi level, which its faces, strain or doping can therefore move, and it's calculated without spin–orbit coupling. On this k-mesh its slab shows a gap of 0.13 eV, within which that level is unsure, and the standard errors allow half of it."]}, "run_times": ["structure search with the learned potential PET-MAD and D3 (156 atoms): 287 s on 16 vCPUs (AMD EPYC).", "r²SCAN+rVV10 potentials and edges of a bulk crystal in our DFT code (4 atoms): 5 s on 16 vCPUs (AMD EPYC).", "HSE06 band edges of a bulk crystal in our DFT code (4 atoms): 7 s on 16 vCPUs (AMD EPYC).", "r²SCAN+rVV10 relaxation of a slab in our DFT code, 3 runs (48 to 156 atoms): 123 to 1,085 s each on 16 vCPUs (Intel Xeon).", "r²SCAN+rVV10 single point of a slab in our DFT code (156 atoms): 374 s on 60 vCPUs (AMD EPYC).", "r²SCAN+rVV10 single point of a slab in our DFT code, 2 runs (48 to 108 atoms): 130 to 310 s each on 16 vCPUs (Intel Xeon)."]}